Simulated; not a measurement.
{"formula": "Cs2Au2GeS4", "space_group": "Fddd", "property": "Bader charges", "method": {"name": "r²SCAN+rVV10, with Bader's analysis of the density", "program": "our DFT code", "known_error": "In our tests on over 100 crystals, our DFT code's and VASP's mean charges of an element differed by 0.01 e in the median, and by about 0.3 e at most, in perchlorates, where our DFT code's match a calculation with all the electrons."}, "notes": ["A Bader charge is not an oxidation state: in a salt it's usually smaller, and in an alloy it also counts how the atoms share the space.", "Our own script averages the atoms' charges, and gives any maximum of the density on a bond between two like atoms of a non-metal or metalloid to those atoms.", "The values leave out spin–orbit coupling.", "The remaining notes are on the crystal's structure and ground state.", "The gap in r²SCAN+rVV10 is typically 20 to 30% too narrow, by our tests.", "With spin–orbit coupling a gap in r²SCAN+rVV10 is usually too narrow, so it needn't be nearer the real one than the gap without."], "values": {"mean_charges_e": {"Cs": 0.82, "Au": 0.06, "Ge": 1.36, "S": -0.78}, "mean_basin_volumes_Å3": {"Cs": 36.4, "Au": 28.1, "Ge": 12.7, "S": 29.0}}, "structure": {"origin_choice": 2, "cell": {"a": 6.183, "b": 13.854, "c": 24.059}, "sites": [["Cs", "16g", 0.125, 0.125, 0.3068], ["Au", "16g", 0.125, 0.125, 0.5625], ["Ge", "8a", 0.125, 0.125, 0.125], ["S", "32h", 0.0723, 0.2782, 0.4303]], "relaxed_in": "r²SCAN+rVV10", "starting_structure": "a guess, made by putting other elements into another crystal's structure, and relaxing or resizing it with learned potentials"}, "ground_state": {"method": "r²SCAN+rVV10", "program": "our DFT code", "energy_above_hull_meV_per_atom": 0, "magnetic_order": "none"}, "run_times": {"this_property": ["Our DFT code, r²SCAN+rVV10 single point with Bader charges (18 atoms, 80 k-points): 15 s on 16 vCPUs (Intel Xeon)."]}}